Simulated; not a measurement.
{"property": "ideal tensile strength", "host": "InAs", "host_structure": "zinc-blende", "load": "tension along [1 1 1]", "hydrostatic_pressure_GPa": -2, "series": ["The ideal strength of zinc-blende InAs in tension along [1 1 1], by pressure"], "definition": "The crystal is stretched along [1 1 1], which is z, with its atoms and the other five stresses relaxed. The x axis is along [1 -1 0]. The pressure, which is negative in tension, is applied first and kept. Strains are from that state, and stresses are beyond it. The ideal strength is the first peak of the true stress against the engineering strain, along a path that keeps the cell's periodicity and the symmetry that the load leaves. It is an upper bound for a crystal with no defects, and real ones usually fail far below it.", "method": "r²SCAN, PBEsol and RPBE each relaxed the crystal and followed its own path, in VASP 6.6.1 (a patched build), in a cell of 2 atoms with 4,096 k-points and Gaussian smearing of 0.1 eV. All values are from plane waves to 600 eV and the PAW datasets In_d_GW and As_d. Stresses were corrected for the basis's Pulay stress. An optimiser of ours relaxed whatever the load's symmetry leaves free, until what was left should change the stress by about 1% or 0.02 GPa, though a point, even the peak, can be some 6% high where the crystal is about to give way. The highest point was then nudged, within that symmetry, and relaxed again more tightly. A fall of under 2% or 0.03 GPa isn't counted as a peak. The peak is the highest calculated point, so its strain can be off by half a step, and its stress can be about 2% low. HSE06 is a single point at r²SCAN's peak, on 125 k-points. Its stress is the slope of its energy along that path, with r²SCAN's change to the finer mesh added, so it only estimates its own peak. The runs had no spin, and at the highest stress a start from parallel moments found no lower state. r²SCAN's path was tested near its highest stress, and further back if it was unstable there. The test took the phonons by finite displacements (Phonopy), at the 16 wavevectors of a supercell of 32 atoms with 28 k-points, and long waves in every direction from the elastic constants under that stress. It misses instabilities at other wavevectors, and any that has healed by that strain. Wavevectors are in the conventional cell's reciprocal vectors. Gaps are those on the k-mesh. There is no spin–orbit coupling, zero-point motion or temperature.", "known_errors": "Values of this sort haven't been checked against measurements. In a sample of cases, a finer k-mesh with less smearing moved most peaks by under 1%, but several metals' by up to 7%. Where a curve pauses, the mesh can also decide whether that pause counts as the first peak, and so change the value severalfold. Single points in a second code, our DFT code, on the same structures gave most peak stresses within 2%, and all over 1 GPa within 6%. Where PBEsol's peak was estimated in the same way as HSE06's, as a test, it missed that functional's own by 1% at the median, but by over 10% in a few cases.", "peak_stress_GPa": {"r2SCAN": 8.03, "PBEsol": 7.89, "RPBE": 5.08, "HSE06": 7.95}, "agreement": "The methods span 2.95 GPa, or 41% of their mean size.", "strain_at_the_peak_percent": {"r2SCAN": 14.1, "PBEsol": 15.0, "RPBE": 11.9}, "how_the_path_ends": {"r2SCAN, PBEsol and RPBE": "The stress passes through a smooth peak."}, "earlier_instability": "In r²SCAN no tested phonon or long wave is clearly unstable at a strain of 12.5%, where the stress is 98% of its highest.", "unstrained_crystal": {"space_group": "F-43m (216)", "conventional_cell_to_which_the_indices_refer": {"r2SCAN": {"a_ang": 6.188}, "PBEsol": {"a_ang": 6.167}, "RPBE": {"a_ang": 6.365}}, "structure_r2SCAN": {"cell_ang": [[-2.188, -1.263, 3.572], [2.188, -1.263, 3.572], [0.0, 2.526, 3.572]], "atoms_ang": ["In 0.000 0.000 0.000", "As 0.000 0.000 2.679"]}}, "path_r2SCAN": {"columns": ["strain_percent", "stress_GPa", "enthalpy_meV_per_atom", "volume_change_percent", "strain_along_x_percent", "strain_along_y_percent", "the_In–As_bond_that_stretches_most_ang", "gap_eV"], "rows": ["0.0 | 0.0 | 0.0 | 0.0 | 0.0 | 0.0 | 2.679 | 0.0", "1.0 | 0.87 | 0.8 | 0.6 | -0.2 | -0.2 | 2.694 | 0.0", "2.5 | 2.14 | 5.0 | 1.6 | -0.4 | -0.4 | 2.719 | 0.0", "5.0 | 4.1 | 19.2 | 3.3 | -0.8 | -0.8 | 2.765 | 0.0", "7.5 | 5.79 | 41.8 | 5.1 | -1.1 | -1.1 | 2.821 | 0.0", "10.0 | 7.11 | 71.0 | 7.1 | -1.3 | -1.3 | 2.886 | 0.0", "12.5 | 7.91 | 104.9 | 9.4 | -1.4 | -1.4 | 2.97 | 0.0", "14.1 | 8.03 | 127.5 | 10.9 | -1.4 | -1.4 | 3.036 | 0.0", "15.0 | 8.03 | 140.8 | 11.8 | -1.4 | -1.4 | 3.073 | 0.0", "16.2 | 7.73 | 158.4 | 13.2 | -1.3 | -1.3 | 3.137 | 0.0", "17.5 | 7.3 | 175.3 | 14.6 | -1.3 | -1.3 | 3.202 | 0.0"]}, "tests_of_stability_r2SCAN": {"columns": ["strain_percent", "lowest_phonon", "stiffness_of_the_softest_long_wave_GPa"], "rows": ["12.5 | 1.39 THz at q = (0, 0.5, -0.5) | 13.1"]}, "path_PBEsol_strain_percent_and_stress_GPa": "0.0 0.0; 1.0 0.8; 2.5 2.02; 5.0 3.88; 7.5 5.51; 10.0 6.81; 12.5 7.67; 15.0 7.89; 16.2 7.75; 17.5 7.42", "path_RPBE_strain_percent_and_stress_GPa": "0.0 -0.01; 1.0 0.68; 2.5 1.63; 5.0 3.05; 7.5 4.18; 10.0 4.9; 11.9 5.08; 12.5 5.05; 13.8 4.9; 15.0 4.61", "at_the_highest_stress_r2SCAN": {"space_group": "R3m (160)", "stresses_xx_yy_zz_yz_xz_xy_GPa_tension_positive": [0.0, 0.0, 8.03, 0.0, 0.0, 0.0], "bonds_in_the_cell_with_their_lengths_unstrained_and_here_ang": ["1 In–As: 2.68 to 3.04", "3 In–As: 2.68 to 2.70"], "structure": {"cell_ang": [[-2.157, -1.245, 4.075], [2.157, -1.245, 4.075], [0.0, 2.491, 4.075]], "atoms_ang": ["In 0.000 0.000 0.010", "As 0.000 0.000 3.046"]}}, "gaps_there_on_HSE06's_mesh_eV": {"HSE06": 0.0, "r2SCAN": 0.0}, "run_times": ["r²SCAN relaxation of the crystal, in VASP, 2 runs (2 atoms): 88 to 173 s each on 16 vCPUs (AMD EPYC).", "r²SCAN relaxations along the path, in VASP, 2 runs (2 atoms): 294 to 1,276 s each on 16 vCPUs (AMD EPYC).", "r²SCAN single point at the peak, and a trial of moments, in VASP (2 atoms): 326 s on 16 vCPUs (AMD EPYC).", "HSE06 single point at the peak, in VASP (2 atoms): 587 s on 32 vCPUs (AMD EPYC).", "r²SCAN single point at the peak, in VASP (2 atoms): 18 s on 16 vCPUs (AMD EPYC).", "r²SCAN phonons and stiffness of the unstrained crystal, in VASP (32 atoms): 4,674 s on 32 vCPUs (AMD EPYC).", "r²SCAN phonons and stiffness of the strained crystal, in VASP (32 atoms): 4,647 s on 32 vCPUs (AMD EPYC).", "PBEsol relaxation of the crystal, in VASP (2 atoms): 51 s on 16 vCPUs (AMD EPYC).", "PBEsol relaxations along the path, in VASP (2 atoms): 652 s on 16 vCPUs (AMD EPYC).", "RPBE relaxation of the crystal, in VASP (2 atoms): 60 s on 16 vCPUs (Intel Xeon).", "RPBE relaxations along the path, in VASP (2 atoms): 668 s on 16 vCPUs (Intel Xeon)."]}